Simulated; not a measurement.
{"material": "P-3m1 La₂O₃(0001) on C2/m In₂Ge₂O₇(110)", "family": "junctions of semiconductors and insulators", "design": {"substrate": "In2Ge2O7", "film": "La2O3", "fit": 1}, "method": "One abrupt interface between two stoichiometric slabs in vacuum, at 0 K, with the film strained to the substrate. Indices are on the axes of each space group's standard setting. Each crystal was relaxed beforehand in r²SCAN+rVV10 in VASP. The learned potential PET-MAD ranked its faces and endings, and with D3 chose the arrangement, and but for magnetic metals and some other magnets set the film's thinning and inner displacements and each slab's far face, which DFT holds as they are. r²SCAN+rVV10 in our DFT code (PAW, 480 eV, dipole correction) relaxed up to 6 Å on each side of the interface, and the same atoms of each slab alone, for up to three pairs of endings. The values are those of the pair with the highest work of separation less the cost of its two cuts, which is the potential's less what the bare slabs gain in DFT. Band edges are those of the unstrained bulk crystals in HSE06, plus any spin–orbit shift from r²SCAN in VASP, lined up by the atoms' potentials in each slab's middle, and followed to the interface along any field there.", "check_against_measurements": {"summary": "The valence offsets were compared with published measurements on 103 pairs, whatever face was measured, and the conduction offsets on 40, many of them derived from measured gaps. They were 0.91 and 0.93 eV off (root mean square). Half of the valence offsets were within 0.38 eV, but 19 missed by over 1 eV, and the worst by 3.9 eV. Sorted afterwards, those with a face that is said to be made neutral by a partly filled plane, or with a warning of a field, did no better than predicting no change, and those with a gap of over 6 eV were about 1.2 eV off. The work and the dipole are unchecked. About a fifth of the library was added after this comparison: most of its magnets, ordered alloys and semimetals, every crystal of over 24 atoms, and those with Pr, Nd or a noble gas.", "properties": {"valence offset": {"bar": "missed, with a mean error in a change of 0.92 eV, against a bar of 0.35 and 1.76 for predicting no change", "least_change_taken_as_resolved": "0.95 eV"}, "conduction offset": {"bar": "missed, with a mean error in a change of 0.70 eV, against a bar of 0.35 and 1.42 for predicting no change", "least_change_taken_as_resolved": "0.95 eV"}}}, "warnings": ["Nothing tests how far the two crystals would react in time, or whether this interface could be grown. Other faces, endings or oxygen contents can give very different values."], "substrate": {"formula": "In2Ge2O7", "space_group": "C2/m", "lattice_lengths_A": [6.693, 8.808, 4.938], "face": "(110)", "cells_in_the_ending": 1, "outer_planes_before_relaxing": "O₂, In at 0.5 Å, Ge at 0.9 Å, O at 1.8 Å", "on_the_relaxed_bare_face": "each element's outermost atom lies at a depth of 0.0 Å for O, 0.8 Å for In and 1.0 Å for Ge", "hse06_gap_eV": 3.88, "r2scan_rvv10_gap_without_spin_orbit_coupling_eV": 2.72, "spin_orbit_coupling_included": true, "bare_ionisation_energy_eV": 8.88, "bare_electron_affinity_eV": 5.0}, "film": {"formula": "La2O3", "space_group": "P-3m1", "lattice_lengths_A": [3.924, 3.924, 6.077], "face": "(0001)", "cells_in_the_ending": 1, "outer_planes_before_relaxing": "O, La at 0.7 Å, O at 2.1 Å", "on_the_relaxed_bare_face": "each element's outermost atom lies at a depth of 0.0 Å for O and 0.7 Å for La", "note": "The lattice lengths are the unstrained crystal's, and the bare levels the strained film's.", "hse06_gap_eV": 5.27, "r2scan_rvv10_gap_without_spin_orbit_coupling_eV": 4.18, "spin_orbit_coupling_included": true, "bare_ionisation_energy_eV": 6.19, "bare_electron_affinity_eV": 0.92}, "fit": "6 cells of La₂O₃(0001) on 3 of In₂Ge₂O₇(110), with [11-20] along [1-1-2], in 81.3 Å² and 222 atoms; the film is strained by +4.7% and −3.0% in the plane and −0.8% along its normal", "values": {"valence_offset_eV": 1.71, "conduction_offset_eV": 3.11, "work_of_separation_J_per_m2": 1.52, "shortest_distance_across_A": 2.08, "interface_dipole_eV": -0.98, "alignment": "staggered (type II), with the lower conduction edge in In₂Ge₂O₇ and the higher valence edge in La₂O₃"}, "standard_errors": {}, "definitions": {"valence_offset_eV": "The film's valence edge less the substrate's.", "conduction_offset_eV": "The film's conduction edge less the substrate's.", "work_of_separation_J_per_m2": "The energy to part the interface into two relaxed slabs, with the film still strained.", "shortest_distance_across_A": "The shortest distance between an atom of the substrate and one of the film.", "interface_dipole_eV": "How far joining raises the film's levels against the substrate's, from where a common vacuum level puts them."}, "search": ["the learned potential PET-MAD, with D3's dispersion, relaxed 32 placings, and has a work of separation of 1.71 J/m² for this one", "In₂Ge₂O₇ ends, before relaxing and in one cell of its face, in O₂, In at 0.5 Å, Ge at 0.9 Å, O at 1.8 Å", "La₂O₃ ends, before relaxing and in one cell of its face, in O, La at 0.7 Å, O at 2.1 Å"], "other_endings": [], "bonding": "shortest distance across 2.08 Å (O–In, the film's atom first); contacts within 1.17 times their covalent radii and 0.7 Å of both atoms' shortest: O–In 3.7 per nm² at 2.08–2.11 Å, La–O 7.4 per nm² at 2.40–2.75 Å", "structure": {"cell_A": [[-5.653, 5.485, 0.0], [-9.163, -5.485, 0.0], [0.0, 0.0, 51.84]], "symbols": "O O In Ge O O O Ge In O O O O In Ge O O O Ge In O O O O In Ge O O O Ge In O O O O In Ge O O O Ge In O O O O In Ge O O O Ge In O O O O In Ge O O O Ge In O O O O In Ge O O O Ge In O O O O In Ge O O O Ge In O O O O In Ge O O O Ge In O O O O In Ge O O O Ge In O O O O In Ge O O O Ge In O O O O In Ge O O O Ge In O O O La O La O O La O La O O La O La O O La O La O O La O La O O La O La O O La O La O O La O La O O La O La O O La O La O O La O La O O La O La O O La O La O O La O La O O La O La O O La O La O O La O La O O La O La O", "substrate_atoms": 132, "positions_from_the_learned_potential_A": [[-10.05, 2.61, 6.79], [-6.91, 0.14, 7.05], [-2.97, -1.59, 7.57], [-6.08, 1.52, 7.77], [-7.25, 2.59, 8.59], [-4.97, 0.96, 9.0], [-3.61, -1.41, 9.54], [-4.53, -0.13, 10.29], [-7.81, 2.87, 10.66], [-8.54, 0.97, 11.29], [-6.65, 4.68, 11.09], [-3.36, -1.58, 12.16], [-6.37, 2.07, 12.17], [-7.08, 0.14, 12.7], [-5.4, 3.22, 13.08], [-6.37, 4.42, 13.92], [-9.55, 2.31, 14.31], [-7.79, 0.2, 14.7], [-8.76, 1.39, 15.54], [-7.08, 4.48, 15.92], [-7.79, 2.55, 16.45], [-5.15, 0.71, 16.46], [-7.58, 0.01, 17.41], [-5.66, 3.66, 17.42], [-6.37, 1.73, 17.95], [-3.97, -0.67, 18.33], [-9.88, 0.53, 19.17], [-3.18, -1.59, 19.56], [-7.07, 1.78, 19.95], [-8.04, 2.98, 20.79], [-5.65, 0.58, 21.17], [-7.07, 4.14, 21.7], [-9.38, 2.3, 21.71], [-6.81, 1.53, 22.81], [-4.16, -0.25, 22.59], [-5.61, 3.31, 23.19], [-8.3, 0.95, 23.53], [-9.22, 2.18, 24.4], [-2.68, -0.16, 24.96], [-6.08, 3.46, 25.28], [-7.22, 4.54, 26.06], [-9.99, 2.52, 26.36], [-6.22, 0.71, 26.81], [-8.25, 3.56, 27.1], [-5.11, 2.61, 6.79], [-1.97, 0.14, 7.05], [-12.84, -1.59, 7.57], [-10.31, -3.97, 7.77], [-11.48, -2.89, 8.59], [-9.19, -4.52, 9.0], [-4.33, 4.07, 9.54], [-14.41, -0.13, 10.29], [-12.03, -2.62, 10.66], [-3.6, 0.97, 11.29], [-10.88, -0.8, 11.09], [-4.07, 3.91, 12.16], [-10.6, -3.41, 12.17], [-2.14, 0.14, 12.7], [-9.63, -2.26, 13.08], [-10.6, -1.06, 13.92], [-4.61, 2.31, 14.31], [-2.85, 0.2, 14.7], [-3.82, 1.39, 15.54], [-11.3, -1.01, 15.92], [-2.85, 2.55, 16.45], [-9.38, -4.77, 16.46], [-2.64, 0.01, 17.41], [-9.88, -1.83, 17.42], [-10.59, -3.76, 17.95], [-13.85, -0.67, 18.33], [-4.95, 0.53, 19.17], [-13.06, -1.59, 19.56], [-2.13, 1.78, 19.95], [-3.11, 2.98, 20.79], [-0.71, 0.58, 21.17], [-11.3, -1.35, 21.7], [-4.44, 2.3, 21.71], [-1.82, 1.52, 22.78], [-14.09, -0.24, 22.67], [-9.85, -2.11, 23.17], [-3.19, 0.81, 23.58], [-4.12, 2.08, 24.36], [-12.69, 0.04, 25.02], [-10.51, -1.86, 25.21], [-11.54, -0.7, 26.06], [-4.6, 2.12, 26.34], [-0.71, 0.31, 26.94], [-12.5, -1.74, 27.08], [-9.34, -2.87, 6.79], [-11.85, 0.14, 7.05], [-7.91, -1.59, 7.57], [-11.02, 1.52, 7.77], [-6.54, -2.89, 8.59], [-9.91, 0.96, 9.0], [-8.55, -1.41, 9.54], [-9.47, -0.13, 10.29], [-7.1, -2.62, 10.66], [-7.82, -4.52, 11.29], [-5.94, -0.8, 11.09], [-8.3, -1.58, 12.16], [-11.31, 2.07, 12.17], [-12.02, 0.14, 12.7], [-4.69, -2.26, 13.08], [-5.66, -1.06, 13.92], [-8.84, -3.18, 14.31], [-12.73, 0.2, 14.7], [-8.04, -4.09, 15.54], [-6.37, -1.01, 15.92], [-7.07, -2.94, 16.45], [-10.09, 0.71, 16.46], [-12.52, 0.01, 17.41], [-4.95, -1.83, 17.42], [-11.3, 1.73, 17.95], [-8.91, -0.67, 18.33], [-9.17, -4.96, 19.17], [-8.12, -1.59, 19.56], [-6.36, -3.7, 19.95], [-7.33, -2.5, 20.79], [-10.59, 0.58, 21.17], [-6.36, -1.35, 21.7], [-8.66, -3.18, 21.71], [-11.77, 1.55, 22.8], [-9.17, -0.2, 22.53], [-4.95, -2.13, 23.15], [-13.2, 0.93, 23.6], [-8.53, -3.33, 24.4], [-7.93, -0.27, 24.72], [-5.45, -1.6, 25.16], [-6.76, -0.68, 25.92], [-9.24, -3.14, 26.37], [-10.59, 0.52, 26.9], [-7.64, -1.84, 26.87], [-4.07, -0.34, 45.05], [-1.85, -0.86, 44.46], [-2.24, 1.07, 42.9], [-3.91, -0.55, 41.42], [-7.33, 4.4, 40.76], [-3.9, -0.57, 39.0], [-7.32, 4.38, 38.36], [-2.19, 0.98, 36.87], [-3.87, -0.6, 35.39], [-7.3, 4.35, 34.75], [-3.79, -0.64, 33.01], [-7.3, 4.31, 32.25], [-1.89, 1.1, 30.76], [-3.65, -0.87, 29.22], [-7.08, 4.02, 29.73], [-8.06, -1.25, 45.05], [-5.85, -1.78, 44.46], [-6.24, 0.16, 42.9], [-7.9, -1.46, 41.42], [-5.67, -2.0, 40.76], [-7.89, -1.48, 39.0], [-5.67, -2.02, 38.36], [-6.18, 0.06, 36.87], [-7.87, -1.51, 35.39], [-5.64, -2.05, 34.75], [-7.86, -1.41, 33.01], [-5.64, -2.05, 32.31], [-5.58, -0.12, 30.52], [-7.51, -1.66, 29.23], [-5.17, -2.39, 28.22], [-12.06, -2.16, 45.05], [-9.85, -2.69, 44.46], [-10.23, -0.76, 42.9], [-11.9, -2.38, 41.42], [-9.67, -2.91, 40.76], [-11.89, -2.4, 39.0], [-9.66, -2.94, 38.36], [-10.18, -0.85, 36.87], [-11.86, -2.43, 35.39], [-9.64, -2.96, 34.75], [-11.86, -2.45, 33.03], [-9.58, -2.95, 32.3], [-10.19, -0.99, 31.02], [-11.79, -2.48, 29.36], [-9.48, -2.96, 28.44], [-6.89, 2.41, 45.05], [-4.68, 1.88, 44.46], [-5.07, 3.81, 42.9], [-6.73, 2.19, 41.42], [-4.5, 1.66, 40.76], [-6.72, 2.17, 39.0], [-4.5, 1.63, 38.36], [-5.01, 3.72, 36.87], [-6.7, 2.14, 35.39], [-4.47, 1.61, 34.75], [-6.73, 2.1, 32.86], [-4.42, 1.53, 32.33], [-4.66, 3.03, 30.6], [-6.33, 1.84, 29.22], [-4.05, 1.39, 28.21], [-10.89, 1.49, 45.05], [-8.68, 0.97, 44.46], [-9.06, 2.9, 42.9], [-10.73, 1.28, 41.42], [-8.5, 0.74, 40.76], [-10.72, 1.26, 39.0], [-8.49, 0.72, 38.36], [-9.01, 2.8, 36.87], [-10.69, 1.23, 35.39], [-8.47, 0.69, 34.75], [-10.75, 1.19, 33.01], [-8.58, 0.68, 32.27], [-9.52, 2.72, 30.85], [-10.51, 1.01, 29.41], [-8.21, 0.52, 29.5], [-9.23, -4.91, 45.05], [-12.67, 0.05, 44.46], [-7.41, -3.5, 42.9], [-9.08, -5.12, 41.42], [-12.5, -0.17, 40.76], [-9.06, -5.14, 39.0], [-12.49, -0.19, 38.36], [-7.35, -3.6, 36.87], [-9.04, -5.17, 35.39], [-12.47, -0.22, 34.75], [-9.0, -5.29, 32.86], [-12.38, -0.3, 32.25], [-7.39, -3.28, 30.87], [-9.07, -5.21, 29.34], [-12.5, -0.19, 29.59]], "relaxed_positions_A": [[-10.05, 2.61, 6.79], [-6.91, 0.14, 7.05], [-2.97, -1.59, 7.57], [-6.08, 1.52, 7.77], [-7.25, 2.59, 8.59], [-4.97, 0.96, 9.0], [-3.61, -1.41, 9.54], [-4.53, -0.13, 10.29], [-7.81, 2.87, 10.66], [-8.54, 0.97, 11.29], [-6.65, 4.68, 11.09], [-3.36, -1.58, 12.16], [-6.37, 2.07, 12.17], [-7.08, 0.14, 12.7], [-5.4, 3.22, 13.08], [-6.37, 4.42, 13.92], [-9.55, 2.31, 14.31], [-7.79, 0.2, 14.7], [-8.76, 1.39, 15.54], [-7.08, 4.48, 15.92], [-7.79, 2.55, 16.45], [-5.15, 0.71, 16.46], [-7.58, 0.01, 17.41], [-5.66, 3.66, 17.42], [-6.37, 1.73, 17.95], [-3.97, -0.67, 18.33], [-9.88, 0.53, 19.17], [-3.18, -1.59, 19.56], [-7.07, 1.78, 19.95], [-8.04, 2.98, 20.79], [-5.65, 0.58, 21.17], [-7.07, 4.14, 21.7], [-9.38, 2.3, 21.71], [-6.82, 1.55, 22.78], [-4.14, -0.26, 22.55], [-5.59, 3.3, 23.22], [-8.27, 0.91, 23.54], [-9.22, 2.11, 24.41], [-2.6, -0.29, 24.81], [-6.05, 3.44, 25.29], [-7.21, 4.52, 26.05], [-9.98, 2.5, 26.38], [-6.24, 0.71, 26.76], [-8.26, 3.57, 27.07], [-5.11, 2.61, 6.79], [-1.97, 0.14, 7.05], [-12.84, -1.59, 7.57], [-10.31, -3.97, 7.77], [-11.48, -2.89, 8.59], [-9.19, -4.52, 9.0], [-4.33, 4.07, 9.54], [-14.41, -0.13, 10.29], [-12.03, -2.62, 10.66], [-3.6, 0.97, 11.29], [-10.88, -0.8, 11.09], [-4.07, 3.91, 12.16], [-10.6, -3.41, 12.17], [-2.14, 0.14, 12.7], [-9.63, -2.26, 13.08], [-10.6, -1.06, 13.92], [-4.61, 2.31, 14.31], [-2.85, 0.2, 14.7], [-3.82, 1.39, 15.54], [-11.3, -1.01, 15.92], [-2.85, 2.55, 16.45], [-9.38, -4.77, 16.46], [-2.64, 0.01, 17.41], [-9.88, -1.83, 17.42], [-10.59, -3.76, 17.95], [-13.85, -0.67, 18.33], [-4.95, 0.53, 19.17], [-13.06, -1.59, 19.56], [-2.13, 1.78, 19.95], [-3.11, 2.98, 20.79], [-0.71, 0.58, 21.17], [-11.3, -1.35, 21.7], [-4.44, 2.3, 21.71], [-1.84, 1.55, 22.73], [-14.08, -0.25, 22.62], [-9.82, -2.11, 23.19], [-3.17, 0.78, 23.56], [-4.11, 2.01, 24.36], [-12.67, -0.1, 24.92], [-10.46, -1.87, 25.2], [-11.53, -0.74, 26.05], [-4.61, 2.09, 26.35], [-0.71, 0.3, 26.91], [-12.46, -1.82, 27.04], [-9.34, -2.87, 6.79], [-11.85, 0.14, 7.05], [-7.91, -1.59, 7.57], [-11.02, 1.52, 7.77], [-6.54, -2.89, 8.59], [-9.91, 0.96, 9.0], [-8.55, -1.41, 9.54], [-9.47, -0.13, 10.29], [-7.1, -2.62, 10.66], [-7.82, -4.52, 11.29], [-5.94, -0.8, 11.09], [-8.3, -1.58, 12.16], [-11.31, 2.07, 12.17], [-12.02, 0.14, 12.7], [-4.69, -2.26, 13.08], [-5.66, -1.06, 13.92], [-8.84, -3.18, 14.31], [-12.73, 0.2, 14.7], [-8.04, -4.09, 15.54], [-6.37, -1.01, 15.92], [-7.07, -2.94, 16.45], [-10.09, 0.71, 16.46], [-12.52, 0.01, 17.41], [-4.95, -1.83, 17.42], [-11.3, 1.73, 17.95], [-8.91, -0.67, 18.33], [-9.17, -4.96, 19.17], [-8.12, -1.59, 19.56], [-6.36, -3.7, 19.95], [-7.33, -2.5, 20.79], [-10.59, 0.58, 21.17], [-6.36, -1.35, 21.7], [-8.66, -3.18, 21.71], [-11.77, 1.56, 22.77], [-9.15, -0.21, 22.5], [-4.93, -2.14, 23.17], [-13.18, 0.9, 23.59], [-8.51, -3.39, 24.4], [-7.85, -0.38, 24.63], [-5.43, -1.62, 25.16], [-6.75, -0.72, 25.92], [-9.23, -3.18, 26.39], [-10.62, 0.51, 26.88], [-7.64, -1.86, 26.87], [-4.05, -0.35, 45.06], [-1.83, -0.88, 44.47], [-2.22, 1.05, 42.91], [-3.89, -0.57, 41.43], [-7.31, 4.38, 40.77], [-3.88, -0.59, 39.01], [-7.3, 4.36, 38.36], [-2.17, 0.96, 36.88], [-3.85, -0.62, 35.4], [-7.28, 4.33, 34.75], [-3.78, -0.65, 33.0], [-7.3, 4.28, 32.25], [-2.02, 1.05, 30.78], [-3.64, -0.86, 29.26], [-7.05, 4.04, 29.63], [-8.04, -1.27, 45.06], [-5.83, -1.79, 44.47], [-6.22, 0.14, 42.91], [-7.89, -1.48, 41.43], [-5.66, -2.02, 40.77], [-7.87, -1.5, 39.01], [-5.65, -2.04, 38.36], [-6.16, 0.04, 36.88], [-7.85, -1.53, 35.4], [-5.62, -2.07, 34.75], [-7.85, -1.44, 32.99], [-5.6, -2.07, 32.33], [-5.66, -0.15, 30.53], [-7.57, -1.65, 29.27], [-5.17, -2.38, 28.22], [-12.04, -2.18, 45.06], [-9.83, -2.71, 44.47], [-10.21, -0.77, 42.91], [-11.88, -2.39, 41.43], [-9.65, -2.93, 40.77], [-11.87, -2.42, 39.01], [-9.64, -2.95, 38.36], [-10.16, -0.87, 36.88], [-11.84, -2.44, 35.4], [-9.62, -2.98, 34.75], [-11.82, -2.45, 33.02], [-9.57, -2.98, 32.32], [-10.11, -1.06, 30.92], [-11.77, -2.49, 29.37], [-9.47, -3.02, 28.46], [-6.87, 2.39, 45.06], [-4.66, 1.86, 44.47], [-5.05, 3.8, 42.91], [-6.72, 2.18, 41.43], [-4.49, 1.64, 40.77], [-6.7, 2.15, 39.01], [-4.48, 1.62, 38.36], [-4.99, 3.7, 36.88], [-6.68, 2.13, 35.4], [-4.45, 1.59, 34.75], [-6.7, 2.07, 32.83], [-4.37, 1.54, 32.34], [-4.65, 3.15, 30.66], [-6.35, 1.84, 29.26], [-4.12, 1.39, 28.25], [-10.87, 1.47, 45.06], [-8.66, 0.95, 44.47], [-9.04, 2.88, 42.91], [-10.71, 1.26, 41.43], [-8.48, 0.73, 40.77], [-10.7, 1.24, 39.01], [-8.47, 0.7, 38.36], [-8.99, 2.79, 36.88], [-10.67, 1.21, 35.4], [-8.45, 0.68, 34.75], [-10.72, 1.16, 32.96], [-8.53, 0.65, 32.29], [-9.42, 2.76, 30.87], [-10.52, 1.04, 29.44], [-8.24, 0.53, 29.36], [-9.21, -4.92, 45.06], [-12.65, 0.03, 44.47], [-7.39, -3.52, 42.91], [-9.06, -5.14, 41.43], [-12.48, -0.19, 40.77], [-9.04, -5.16, 39.01], [-12.47, -0.21, 38.36], [-7.34, -3.61, 36.88], [-9.02, -5.19, 35.4], [-12.45, -0.24, 34.75], [-8.99, -5.3, 32.8], [-12.39, -0.32, 32.27], [-7.36, -3.37, 30.85], [-9.01, -5.25, 29.4], [-12.44, -0.22, 29.45]], "largest_force_eV_per_A": 0.058}, "run_times": ["structure search with the learned potential PET-MAD and D3 (222 atoms): 959 s on 16 vCPUs (AMD EPYC).", "r²SCAN+rVV10 potentials and edges of a bulk crystal in our DFT code, 2 runs (5 to 11 atoms): 6 s each on 16 vCPUs (AMD EPYC).", "HSE06 band edges of a bulk crystal in our DFT code, 2 runs (5 to 11 atoms): 7 to 14 s each on 16 vCPUs (AMD EPYC, Intel Xeon).", "r²SCAN+rVV10 relaxation of a slab in our DFT code, 3 runs (90 to 222 atoms): 63 to 614 s each on 16 vCPUs (AMD EPYC).", "r²SCAN+rVV10 single point of a slab in our DFT code, 3 runs (90 to 222 atoms): 63 to 344 s each on 16 vCPUs (AMD EPYC, Intel Xeon)."]}